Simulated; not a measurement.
{"material": "Fm-3m Ag(110) on I-42d ZnSiAs₂(101)", "family": "metals on semiconductors and insulators", "design": {"substrate": "ZnSiAs2", "film": "Ag", "fit": 1}, "method": "One abrupt interface between two stoichiometric slabs in vacuum, at 0 K, with the film strained to the substrate. Each crystal was relaxed beforehand in r²SCAN+rVV10 in VASP. The learned potential PET-MAD ranked its faces and endings, and with D3 chose the arrangement, and but for a ferromagnet set the film's thinning and inner displacements and each slab's far face, which DFT holds as they are. r²SCAN+rVV10 in our DFT code (PAW, 480 eV, dipole correction) relaxed up to 6 Å on each side of the interface, and the same atoms of each slab alone, for up to three pairs of endings. The values are those of the pair with the highest work of separation less what its two cuts cost in the potential. Band edges are those of the unstrained bulk crystals in HSE06, plus any spin–orbit shift from r²SCAN in VASP, lined up by the atoms' potentials in each slab's middle, and followed to the interface along any field there.", "check_against_measurements": {"summary": "The barriers were compared with published measurements on 249 pairs, whatever face was measured and with a pair's two barriers related by its measured gap, and were 0.45 eV off for electrons and 0.53 for holes (root mean square), with the largest misses on wide gaps. Their differences between two substrates under one metal beat predicting none, though for electrons only narrowly without the gaps of over 5 eV, but those between two metals on one substrate didn't: they were 0.44 eV off against 0.38, though 70% of those measured at 0.2 eV or more had the right sign. The works were compared with those of 62 pairs, mostly from liquid drops on ceramics or glass and then raised by 28% (the median by which the solid metals' calculated surface energies exceed their liquids' measured surface tensions), and were 0.76 J/m² too high on average, most of all on nitrides, SiC and diamond, and their differences were worse than predicting none (1.04 against 0.54 J/m²). The dipole is unchecked. Where two metals' barriers were calculated to differ by 0.65 eV or more, the measured difference was typically a third of that, so a ranking of metals is the calculation's, and may not hold in real contacts. The 25 electron barriers that were calculated at 0.6 eV or less, with 1.5 eV or more for holes, were 0.5 eV too low on average. About a fifth of the library was added after this comparison: most of its magnets, ordered alloys and semimetals, every crystal of over 24 atoms, and those with Pr, Nd or a noble gas. Eleven electron barriers with those metals, seven of them Cr's, were then 0.77 eV off, or 0.43 without Cr on BN, which was 2.2 eV too low. Three more were stopped unfinished.", "properties": {"electron barrier": {"bar": "missed, with an error in a change of substrate of 0.63 eV, against a bar of 0.40 and 1.31 for predicting no change", "least_change_taken_as_resolved": "0.65 eV"}, "hole barrier": {"bar": "missed, with an error in a change of substrate of 0.80 eV, against a bar of 0.40 and 1.71 for predicting no change", "least_change_taken_as_resolved": "0.8 eV"}}, "failed": {"a barrier's change between two metals on one substrate": "an error of 0.44 eV, against a bar of 0.40 and 0.38 for predicting no change", "work of separation": "an error in a change of 1.04 J/m², against a bar of 0.45 and 0.54 for predicting no change"}}, "known_limit": "Against measurements of liquid metals on crystals with a gap, this method's works of separation did worse than predicting no change. They are those of ideal, clean faces, and can be many times the measured ones, above all on diamond, SiC and nitrides. Our DFT code often warns that a k-mesh, which is shifted off Γ, lacks the crystal's symmetry. For 107 bulk crystals with that warning, the HSE06 gaps were within 0.1 eV of VASP's. Its effect on the slabs is untested.", "warnings": ["ZnSiAs₂'s bare levels, and so the dipole, are those of its partly filled plane, and may be far from a real surface's.", "Nothing tests whether the two crystals would react, or whether this interface could be grown. Other faces, endings or oxygen contents can give very different values."], "caution": "Some of these results are doubtful; see the notes after them.", "substrate": {"formula": "ZnSiAs2", "space_group": "I-42d", "lattice_lengths_A": [5.592, 5.592, 10.902], "face": "(101)", "cells_in_the_ending": 2, "outer_planes_before_relaxing": "Zn, As at 0.6 Å, Zn at 1.2 Å, As₂ at 1.9 Å", "hse06_gap_eV": 1.69, "spin_orbit_coupling_included": true, "bare_ionisation_energy_eV": 5.19, "bare_electron_affinity_eV": 3.5}, "film": {"formula": "Ag", "space_group": "Fm-3m", "lattice_lengths_A": [4.083, 4.083, 4.083], "face": "(110)", "cells_in_the_ending": 1, "outer_planes_before_relaxing": "Ag, Ag at 1.4 Å, Ag at 2.9 Å", "bare_work_function_eV": 4.26}, "fit": "6 cells of Ag(110) on 2 of ZnSiAs₂(101), with [1-10] along [010], in 68.5 Å² and 128 atoms; the film is strained by +0.0% and −3.1% in the plane and +1.4% along its normal", "values": {"electron_barrier_eV": 1.33, "hole_barrier_eV": 0.36, "work_of_separation_J_per_m2": 1.04, "shortest_distance_across_A": 2.54, "interface_dipole_eV": -0.57}, "standard_errors": {}, "definitions": {"electron_barrier_eV": "The substrate's conduction edge less the Fermi level.", "hole_barrier_eV": "The Fermi level less the substrate's valence edge.", "work_of_separation_J_per_m2": "The energy to part the interface into two relaxed slabs, with the film still strained.", "shortest_distance_across_A": "The shortest distance between an atom of the substrate and one of the film.", "interface_dipole_eV": "How far joining raises the film's levels against the substrate's, from where a common vacuum level puts them."}, "search": ["the learned potential PET-MAD, with D3's dispersion, relaxed 32 placings, and has a work of separation of 1.11 J/m² for this one", "ZnSiAs₂(101) is made neutral by a partly filled outer plane, and ends, before relaxing and in 2 cells of its face, in Zn, As at 0.6 Å, Zn at 1.2 Å, As₂ at 1.9 Å"], "other_endings": [], "bonding": "shortest distance across 2.54 Å (Ag–Zn, the film's atom first); contacts within 1.17 times their covalent radii and 0.7 Å of both atoms' shortest: Ag–Zn 10.2 per nm² at 2.54–2.98 Å, Ag–As 8.8 per nm² at 2.57–2.77 Å, Ag–Si 2.9 per nm² at 2.60–2.93 Å", "structure": {"cell_A": [[5.592, 0.0, 0.0], [0.0, 12.252, 0.0], [0.0, 0.0, 50.4]], "symbols": "Zn As Zn As As Si Si As As Si Si As As Zn Zn As As Zn Zn As As Si Si As As Si Si As As Zn Zn As As Zn Zn As As Si Si As As Si Si As As Zn Zn As As Zn Zn As As Si Si As As Si Si As As Zn Zn As As Zn Zn As As Si Si As As Si Si As As Zn As Zn Ag Ag Ag Ag Ag Ag Ag Ag Ag Ag Ag Ag Ag Ag Ag Ag Ag Ag Ag Ag Ag Ag Ag Ag Ag Ag Ag Ag Ag Ag Ag Ag Ag Ag Ag Ag Ag Ag Ag Ag Ag Ag Ag Ag Ag Ag Ag Ag", "substrate_atoms": 80, "positions_from_the_learned_potential_A": [[0.09, 0.06, 7.59], [1.81, 1.49, 7.07], [0.43, 3.08, 8.31], [4.02, 11.01, 8.57], [1.57, 5.23, 8.48], [2.78, 0.74, 9.09], [0.32, 6.82, 9.61], [1.38, 8.84, 9.52], [4.14, 2.59, 9.77], [5.56, 10.58, 10.35], [2.82, 4.46, 10.34], [1.4, 0.14, 10.94], [4.14, 6.33, 10.98], [0.02, 2.03, 11.63], [2.72, 8.25, 11.56], [4.25, 10.02, 12.24], [1.48, 3.9, 12.22], [2.8, 11.87, 12.85], [5.59, 5.75, 12.85], [4.19, 1.5, 13.54], [1.4, 7.63, 13.54], [2.8, 3.32, 14.1], [5.59, 9.45, 14.1], [1.33, 11.3, 14.72], [4.12, 5.17, 14.72], [5.59, 0.9, 15.34], [2.8, 7.02, 15.34], [1.4, 2.71, 15.9], [4.19, 8.84, 15.9], [5.59, 4.6, 16.58], [2.8, 10.72, 16.58], [4.26, 0.32, 17.2], [1.47, 6.45, 17.2], [2.8, 2.17, 17.83], [5.59, 8.3, 17.83], [4.19, 4.05, 18.51], [1.4, 10.18, 18.51], [2.8, 5.87, 19.07], [5.59, 12.0, 19.07], [1.33, 1.6, 19.69], [4.12, 7.72, 19.69], [5.59, 3.45, 20.31], [2.8, 9.57, 20.31], [1.4, 5.27, 20.87], [4.19, 11.39, 20.87], [5.59, 7.15, 21.56], [2.8, 1.02, 21.56], [4.26, 2.87, 22.18], [1.47, 9.0, 22.18], [2.8, 4.72, 22.8], [5.59, 10.85, 22.8], [4.19, 6.61, 23.49], [1.4, 0.48, 23.49], [2.8, 8.42, 24.05], [5.59, 2.3, 24.05], [1.33, 4.15, 24.67], [4.12, 10.27, 24.67], [5.59, 6.0, 25.29], [2.8, 12.13, 25.29], [1.4, 7.82, 25.85], [4.19, 1.69, 25.85], [0.07, 9.74, 26.48], [2.77, 3.53, 26.53], [4.24, 5.38, 27.13], [1.47, 11.61, 27.17], [2.83, 7.25, 27.71], [5.51, 1.16, 27.91], [4.17, 9.19, 28.3], [1.43, 2.99, 28.49], [2.94, 11.11, 28.96], [5.57, 4.76, 28.99], [1.27, 6.67, 29.49], [4.2, 0.58, 29.95], [0.07, 8.66, 29.99], [2.67, 2.39, 30.45], [1.43, 10.44, 30.62], [4.28, 4.15, 30.89], [2.57, 5.8, 31.3], [4.87, 8.53, 32.16], [2.41, 8.66, 32.04], [5.33, 8.73, 43.33], [3.93, 10.78, 41.97], [5.33, 8.73, 40.46], [3.93, 10.78, 39.02], [5.33, 8.75, 37.57], [3.94, 10.87, 36.07], [5.35, 8.78, 34.8], [3.95, 10.9, 33.1], [5.33, 4.65, 43.33], [3.93, 6.69, 41.97], [5.33, 4.65, 40.46], [3.93, 6.69, 39.02], [5.33, 4.61, 37.55], [3.94, 6.63, 36.15], [5.31, 4.51, 34.56], [3.8, 6.56, 33.39], [5.33, 0.57, 43.33], [3.93, 2.61, 41.97], [5.33, 0.57, 40.46], [3.93, 2.61, 39.02], [5.33, 0.59, 37.57], [3.92, 2.59, 36.06], [5.37, 0.65, 34.55], [4.04, 2.5, 33.01], [2.53, 8.73, 43.33], [1.14, 10.78, 41.97], [2.54, 8.73, 40.46], [1.14, 10.78, 39.02], [2.53, 8.75, 37.57], [1.15, 10.88, 36.1], [2.53, 8.78, 34.78], [1.15, 10.85, 33.22], [2.53, 4.65, 43.33], [1.14, 6.69, 41.97], [2.54, 4.65, 40.46], [1.14, 6.69, 39.02], [2.53, 4.61, 37.54], [1.15, 6.62, 36.1], [2.46, 4.49, 34.51], [1.03, 6.69, 33.24], [2.53, 0.57, 43.33], [1.14, 2.61, 41.97], [2.54, 0.57, 40.46], [1.14, 2.61, 39.02], [2.54, 0.59, 37.56], [1.13, 2.58, 36.05], [2.56, 0.65, 34.52], [1.25, 2.5, 32.64]], "relaxed_positions_A": [[0.09, 0.06, 7.59], [1.81, 1.49, 7.07], [0.43, 3.08, 8.31], [4.02, 11.01, 8.57], [1.57, 5.23, 8.48], [2.78, 0.74, 9.09], [0.32, 6.82, 9.61], [1.38, 8.84, 9.52], [4.14, 2.59, 9.77], [5.56, 10.58, 10.35], [2.82, 4.46, 10.34], [1.4, 0.14, 10.94], [4.14, 6.33, 10.98], [0.02, 2.03, 11.63], [2.72, 8.25, 11.56], [4.25, 10.02, 12.24], [1.48, 3.9, 12.22], [2.8, 11.87, 12.85], [5.59, 5.75, 12.85], [4.19, 1.5, 13.54], [1.4, 7.63, 13.54], [2.8, 3.32, 14.1], [5.59, 9.45, 14.1], [1.33, 11.3, 14.72], [4.12, 5.17, 14.72], [5.59, 0.9, 15.34], [2.8, 7.02, 15.34], [1.4, 2.71, 15.9], [4.19, 8.84, 15.9], [5.59, 4.6, 16.58], [2.8, 10.72, 16.58], [4.26, 0.32, 17.2], [1.47, 6.45, 17.2], [2.8, 2.17, 17.83], [5.59, 8.3, 17.83], [4.19, 4.05, 18.51], [1.4, 10.18, 18.51], [2.8, 5.87, 19.07], [5.59, 12.0, 19.07], [1.33, 1.6, 19.69], [4.12, 7.72, 19.69], [5.59, 3.45, 20.31], [2.8, 9.57, 20.31], [1.4, 5.27, 20.87], [4.19, 11.39, 20.87], [5.59, 7.15, 21.56], [2.8, 1.02, 21.56], [4.26, 2.87, 22.18], [1.47, 9.0, 22.18], [2.8, 4.72, 22.8], [5.59, 10.85, 22.8], [4.19, 6.61, 23.49], [1.4, 0.48, 23.49], [2.8, 8.42, 24.05], [5.59, 2.3, 24.05], [1.33, 4.15, 24.67], [4.12, 10.27, 24.67], [5.59, 6.0, 25.29], [2.8, 12.13, 25.29], [1.4, 7.82, 25.85], [4.19, 1.69, 25.85], [0.08, 9.76, 26.48], [2.76, 3.53, 26.54], [4.25, 5.37, 27.13], [1.48, 11.63, 27.18], [2.85, 7.25, 27.7], [5.49, 1.15, 27.93], [4.16, 9.2, 28.3], [1.42, 2.98, 28.5], [2.94, 11.1, 28.98], [5.57, 4.77, 28.98], [1.28, 6.68, 29.48], [4.19, 0.57, 29.98], [0.07, 8.66, 29.97], [2.66, 2.39, 30.46], [1.39, 10.46, 30.62], [4.27, 4.15, 30.89], [2.53, 5.79, 31.33], [4.84, 8.53, 32.15], [2.41, 8.66, 31.98], [5.34, 8.73, 43.31], [3.94, 10.77, 41.96], [5.34, 8.73, 40.45], [3.94, 10.77, 39.0], [5.34, 8.75, 37.56], [3.94, 10.87, 36.07], [5.34, 8.79, 34.79], [3.97, 10.94, 33.11], [5.34, 4.65, 43.31], [3.94, 6.69, 41.96], [5.34, 4.65, 40.45], [3.94, 6.69, 39.0], [5.34, 4.62, 37.56], [3.95, 6.64, 36.16], [5.31, 4.52, 34.57], [3.79, 6.55, 33.4], [5.34, 0.56, 43.31], [3.94, 2.61, 41.96], [5.34, 0.56, 40.45], [3.94, 2.61, 39.0], [5.33, 0.59, 37.56], [3.93, 2.6, 36.07], [5.38, 0.65, 34.58], [4.04, 2.51, 33.04], [2.54, 8.73, 43.31], [1.14, 10.77, 41.96], [2.55, 8.73, 40.45], [1.14, 10.77, 39.0], [2.54, 8.74, 37.56], [1.15, 10.87, 36.1], [2.53, 8.79, 34.76], [1.16, 10.84, 33.24], [2.54, 4.65, 43.31], [1.14, 6.69, 41.96], [2.55, 4.65, 40.45], [1.14, 6.69, 39.0], [2.54, 4.62, 37.54], [1.15, 6.62, 36.11], [2.46, 4.48, 34.51], [1.01, 6.71, 33.27], [2.54, 0.56, 43.31], [1.14, 2.61, 41.96], [2.55, 0.56, 40.45], [1.14, 2.61, 39.0], [2.54, 0.58, 37.56], [1.14, 2.59, 36.08], [2.56, 0.66, 34.54], [1.25, 2.47, 32.63]], "largest_force_eV_per_A": 0.029}, "notes_on_the_results": {"warnings": ["The interface has rearranged, moving an atom of Zn in ZnSiAs₂ by 1.5 Å. The work includes that, and another search could end elsewhere."]}, "run_times": ["structure search with the learned potential PET-MAD and D3 (128 atoms): 380 s on 16 vCPUs (AMD EPYC).", "r²SCAN+rVV10 potentials and edges of a bulk crystal in our DFT code (8 atoms): 8 s on 16 vCPUs (AMD EPYC).", "HSE06 band edges of a bulk crystal in our DFT code (8 atoms): 18 s on 16 vCPUs (Intel Xeon).", "r²SCAN+rVV10 relaxation of a slab in our DFT code, 3 runs (48 to 128 atoms): 27 to 334 s each on 16 vCPUs (AMD EPYC).", "r²SCAN+rVV10 single point of a slab in our DFT code (128 atoms): 270 s on 60 vCPUs (AMD EPYC).", "r²SCAN+rVV10 single point of a slab in our DFT code, 2 runs (48 to 80 atoms): 84 to 119 s each on 16 vCPUs (AMD EPYC)."]}